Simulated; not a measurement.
{"series": "The slip by 1/6[1 1 -2] on (1 1 1), in the glide set, beside an intrinsic fault, as in twinning in diamond-cubic crystals", "what_changes": "the crystal", "about": "These values are gathered from the members' own records, and the series may have further members that aren't given here. A pair of members is compared in the methods that have both. The methods disagree on it if two put it in opposite orders, each by more than any stated margin, and it's otherwise too close to tell if one is within that margin. Signs are counted likewise. A percentage is null where the mean size is within the margin. Agreement between methods doesn't show that they're right.", "quantities": [{"quantity": "the highest energy on the straight path, in mJ/m²", "methods_and_checks": ["r²SCAN relaxed a member in the DFT code, with plane waves and PAW, and any other functional is a single point on that structure, scaled to its own volume but for HSE06 and TASK. The energy of slip hasn't been checked against measurements."], "members": [{"member": "C", "r2SCAN": 5997.0, "HSE06": 6432.0, "PBEsol": 5720.0, "LDA": 5905.0}, {"member": "Si", "r2SCAN": 1939.0, "HSE06": 2020.0, "PBEsol": 1768.0, "LDA": 1794.0}, {"member": "Ge", "r2SCAN": 1702.0, "HSE06": 1769.0, "PBEsol": 1521.0, "LDA": 1582.0}], "agreement": {"margin": 5.0, "all methods": {"on_each_member's_sign": {"agree": 3, "disagree": 0}, "on_each_pair's_order": {"agree": 3, "disagree": 0}}, "HSE06 against r2SCAN": {"on_each_member's_sign": {"agree": 3, "disagree": 0}, "on_each_pair's_order": {"agree": 3, "disagree": 0}, "mean_difference": 194.0, "mean_absolute_difference_as_percent_of_the_mean_size": 6.0, "mean_absolute_difference_in_changes_between_members_as_percent_of_their_mean_size": 8.6}, "PBEsol against r2SCAN": {"on_each_member's_sign": {"agree": 3, "disagree": 0}, "on_each_pair's_order": {"agree": 3, "disagree": 0}, "mean_difference": -210.0, "mean_absolute_difference_as_percent_of_the_mean_size": 6.5, "mean_absolute_difference_in_changes_between_members_as_percent_of_their_mean_size": 2.5}, "LDA against r2SCAN": {"on_each_member's_sign": {"agree": 3, "disagree": 0}, "on_each_pair's_order": {"agree": 3, "disagree": 0}, "mean_difference": -119.0, "mean_absolute_difference_as_percent_of_the_mean_size": 3.7, "mean_absolute_difference_in_changes_between_members_as_percent_of_their_mean_size": 1.2}}}]}